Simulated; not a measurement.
{"formula": "CuSiAsS", "space_group": "R3m", "property": "a calculation that gave no result", "of": {"calculation": "a switching path"}, "method": {"name": "a switching path, for the crystal as relaxed in r²SCAN", "program": "The DFT code for the ground state"}, "notes": ["The remaining notes are on the crystal's structure and ground state.", "r²SCAN puts Cu's and Ag's filled d levels too high, so such a compound's gap is typically 0.6 to 1.1 eV too narrow, and can close."], "structure": {"cell": {"a": 3.774, "c": 18.503}, "sites": [["Cu", "3a", 0, 0, 0], ["Si", "3a", 0, 0, 0.4824], ["As", "3a", 0, 0, 0.8708], ["S", "3a", 0, 0, 0.3686]], "relaxed_in": "r²SCAN", "starting_structure": "a guess, made by putting other elements into another crystal's structure, and relaxing or resizing it with learned potentials"}, "ground_state": {"method": "r²SCAN", "program": "dft", "energy_above_hull_meV_per_atom": 0, "magnetic_order": "none"}, "notes_on_the_results": {"notes": ["The polarisation would be the change from a reference, a non-polar structure halfway to the reversed crystal, and each one that DFT was given couldn't be relaxed, or changed too far as it relaxed. The search found only far references, which take a large shear, or a shift of over 1.2 Å for some atom or 0.56 Å as a root mean square. A real crystal may well not switch by so long a route."]}, "run_times": {"this_calculation": ["r²SCAN relaxation, 2 runs (4 atoms): 14 s (576 k-points, 5 steps) and 25 s (256 k-points, 16 steps) on 4 vCPUs (AMD EPYC).", "r²SCAN relaxation (4 atoms, 3,380 k-points, 5 steps): 11 s on 16 vCPUs (AMD EPYC).", "Together these used 5.5 vCPU-minutes."]}}